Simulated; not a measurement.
{"formula": "Y4Ru3Pd", "space_group": "P4/mmm", "property": "plasma frequency and Fermi velocity", "method": {"name": "r²SCAN", "program": "The DFT code and BoltzTraP2 26.3.1", "known_error": "In our tests on 28 metals, its plasma frequencies missed the measured ones by 13% in the median and were mostly too high, most of all in the magnets Fe and FeSn, at 1.7 and 2.6 times the measured."}, "notes": ["BoltzTraP2 interpolated the bands from 330 irreducible k-points. The sums over the Fermi surface are at 300 K, without spin–orbit coupling. The plasma frequency is Drude's, unscreened. All electrons are taken to have one mean free path λ, which isn't calculated. Correlations that make electrons heavier are left out."], "values": {"plasma_frequency_eV": 5.08, "rms_fermi_velocity_1e5_m_per_s": 6.39, "resistivity_times_mean_free_path_1e-16_ohm_m2": 12.9, "lowest_plasma_frequency_eV": 4.75, "highest_plasma_frequency_eV": 5.67, "resistivity_times_mean_free_path_along_best_axis_1e-16_ohm_m2": 11.2, "resistivity_times_mean_free_path_along_worst_axis_1e-16_ohm_m2": 13.9}, "structure": {"cell": {"a": 3.426, "c": 13.61}, "sites": [["Y", "2g", 0, 0, 0.1233], ["Y", "2g", 0, 0, 0.3682], ["Ru", "1c", 0.5, 0.5, 0], ["Ru", "2h", 0.5, 0.5, 0.2513], ["Pd", "1d", 0.5, 0.5, 0.5]], "relaxed_in": "r²SCAN", "starting_structure": "a guess, made by putting other elements into another crystal's structure, and relaxing or resizing it with learned potentials"}, "ground_state": {"method": "r²SCAN", "program": "dft", "energy_above_hull_meV_per_atom": 12, "magnetic_order": "none"}, "notes_on_the_results": {"notes": ["The plasma frequency is 4.75 eV in the ab plane and 5.67 along c, with a root mean square of 5.08. On their own k-mesh, these sums have 0.48 states per eV and atom at the Fermi level.", "The resistivity times λ is 13.9 × 10⁻¹⁶ Ω m² in the ab plane and 11.2 along c, with a harmonic mean of 12.9."]}, "run_times": {"this_property": ["r²SCAN single point with band energies, 2 runs (8 atoms, 256 k-points): 19 s (bands at 63 k-points) and 22 s (bands at 144 k-points) on 4 vCPUs (Intel Xeon).", "r²SCAN single point with band energies, 3 runs (8 atoms, 256 k-points): from 6 s to 12 s (both of those: bands at 320 k-points) on 16 vCPUs, summing to 28 s.", "BoltzTraP2, band interpolation and Boltzmann transport, 3 runs (8 atoms): from 8 s (8 bands, 144 irreducible k-points) to 9 s (8 bands, 330 irreducible k-points) on 4 vCPUs (Intel Xeon), summing to 26 s.", "Together these used 12 vCPU-minutes."]}}